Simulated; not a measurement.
{"series": "Wet etching by OH⁻, with 3 further water molecules: Si–H, with F or GeH₃ on the centre", "what_changes": "the number of GeH₃ groups on the centre", "about": "These values are gathered from the members' own records, and the series may have further members that aren't given here. A pair of members is compared in the methods that have both. The methods disagree on it if two put it in opposite orders, each by more than any stated margin, and it's otherwise too close to tell if one is within that margin. Signs are counted likewise. A percentage is null where the mean size is within the margin. Agreement between methods doesn't show that they're right.", "quantities": [{"quantity": "the free-energy barrier at 25 °C, in kJ/mol, as the largest rise from the separate reactants, their complex or an intermediate", "methods_and_checks": ["Each cluster is a free molecule, whose name gives the bond that breaks after a dash, or as atoms 1 and 2 of its SMILES, and one step's rate isn't a film's etch rate. The functionals' values are def2-TZVPD single points by PySCF 2.15.1, in SMD water unless another continuum is named, on B3LYP-D4's structures, which a learned potential proposed, and with B3LYP-D4's vibrations. Any CCSD(T) is Psi4 1.11's DLPNO, with MP2's correction to the basis limit and ωB97M-V's solvation. The separate reactants are the cluster alone, and the etchant with its waters, each at 1 mol/L but for water, which is pure. Every method's barrier is along the path whose top is the lowest found by ωB97M-V, though it may start from a minimum beside that path, and every method's highest free energy is on that same path, which needn't be the lowest by the other methods. These calculations missed their check against measurements. ωB97M-V's barriers are 13 kJ/mol (17%) off on average for molecules in water, and order 49 of 53 clearly different pairs rightly, but its differences are about as far off as the measured ones are large. Against films' etch rates it's 27 kJ/mol (30%) off for Si, Ge and their compounds, and 44 (54%) too low for metals' oxides. It orders only 24 of 35 clear pairs of films rightly, and wrongly makes nitride faster than silica in dilute HF, and Ge slower than Si in H₂O₂.", "Water's own path also runs in such a bath, so a barrier above water's doesn't mean that this etchant slows the step."], "members": [{"member": "SiF₃–H", "note": "Associative.", "ωB97M-V": 97.7, "PBE0-D3(BJ)": 92.4, "r²SCAN-D4": 78.0, "LC-ωPBE-D3(BJ)": 94.8, "CCSD(T)": 110.1, "ωB97M-V in C-PCM": 109.4}, {"member": "Si(GeH₃)F₂–H", "note": "Associative. Its record lists a doubt.", "ωB97M-V": 75.5, "PBE0-D3(BJ)": 67.0, "r²SCAN-D4": 62.1, "LC-ωPBE-D3(BJ)": 79.6, "CCSD(T)": 80.3, "ωB97M-V in C-PCM": 71.8}, {"member": "Si(GeH₃)₂F–H", "note": "Associative.", "ωB97M-V": 62.9, "PBE0-D3(BJ)": 50.4, "r²SCAN-D4": 42.2, "LC-ωPBE-D3(BJ)": 56.5, "ωB97M-V in C-PCM": 57.9}, {"member": "Si(GeH₃)₃–H", "note": "Associative.", "ωB97M-V": 78.4, "PBE0-D3(BJ)": 78.2, "r²SCAN-D4": 75.0, "LC-ωPBE-D3(BJ)": 87.1, "ωB97M-V in C-PCM": 74.6}], "agreement": {"margin": 4.0, "all methods": {"on_each_member's_sign": {"agree": 4, "disagree": 0}, "on_each_pair's_order": {"agree": 4, "disagree": 0, "too_close_to_tell": 2}}, "PBE0-D3(BJ) against ωB97M-V": {"on_each_member's_sign": {"agree": 4, "disagree": 0}, "on_each_pair's_order": {"agree": 5, "disagree": 0, "too_close_to_tell": 1}, "mean_difference": -6.62, "mean_absolute_difference_as_percent_of_the_mean_size": 8.4, "mean_absolute_difference_in_changes_between_members_as_percent_of_their_mean_size": 37.4}, "r²SCAN-D4 against ωB97M-V": {"on_each_member's_sign": {"agree": 4, "disagree": 0}, "on_each_pair's_order": {"agree": 4, "disagree": 0, "too_close_to_tell": 2}, "mean_difference": -14.3, "mean_absolute_difference_as_percent_of_the_mean_size": 18.2, "mean_absolute_difference_in_changes_between_members_as_percent_of_their_mean_size": 54.2}, "LC-ωPBE-D3(BJ) against ωB97M-V": {"on_each_member's_sign": {"agree": 4, "disagree": 0}, "on_each_pair's_order": {"agree": 5, "disagree": 0, "too_close_to_tell": 1}, "mean_difference": 0.875, "mean_absolute_difference_as_percent_of_the_mean_size": 7.0, "mean_absolute_difference_in_changes_between_members_as_percent_of_their_mean_size": 48.7}, "ωB97M-V in C-PCM against ωB97M-V": {"on_each_member's_sign": {"agree": 4, "disagree": 0}, "on_each_pair's_order": {"agree": 5, "disagree": 0, "too_close_to_tell": 1}, "mean_difference": -0.2, "mean_absolute_difference_as_percent_of_the_mean_size": 7.7, "mean_absolute_difference_in_changes_between_members_as_percent_of_their_mean_size": 46.8}, "CCSD(T) against ωB97M-V": {"on_each_member's_sign": {"agree": 2, "disagree": 0}, "on_each_pair's_order": {"agree": 1, "disagree": 0}, "mean_difference": 8.6, "mean_absolute_difference_as_percent_of_the_mean_size": 9.9, "mean_absolute_difference_in_changes_between_members_as_percent_of_their_mean_size": 34.2}}}, {"quantity": "the path's highest free energy above the separate reactants at 25 °C, in kJ/mol", "methods_and_checks": ["Each cluster is a free molecule, whose name gives the bond that breaks after a dash, or as atoms 1 and 2 of its SMILES, and one step's rate isn't a film's etch rate. The functionals' values are def2-TZVPD single points by PySCF 2.15.1, in SMD water unless another continuum is named, on B3LYP-D4's structures, which a learned potential proposed, and with B3LYP-D4's vibrations. Any CCSD(T) is Psi4 1.11's DLPNO, with MP2's correction to the basis limit and ωB97M-V's solvation. The separate reactants are the cluster alone, and the etchant with its waters, each at 1 mol/L but for water, which is pure. Every method's barrier is along the path whose top is the lowest found by ωB97M-V, though it may start from a minimum beside that path, and every method's highest free energy is on that same path, which needn't be the lowest by the other methods. These calculations missed their check against measurements. ωB97M-V's barriers are 13 kJ/mol (17%) off on average for molecules in water, and order 49 of 53 clearly different pairs rightly, but its differences are about as far off as the measured ones are large. Against films' etch rates it's 27 kJ/mol (30%) off for Si, Ge and their compounds, and 44 (54%) too low for metals' oxides. It orders only 24 of 35 clear pairs of films rightly, and wrongly makes nitride faster than silica in dilute HF, and Ge slower than Si in H₂O₂.", "Water's own path also runs in such a bath, so a barrier above water's doesn't mean that this etchant slows the step."], "members": [{"member": "SiF₃–H", "ωB97M-V": 32.2, "PBE0-D3(BJ)": 34.3, "r²SCAN-D4": 29.7, "LC-ωPBE-D3(BJ)": 35.1, "CCSD(T)": 40.9, "ωB97M-V in C-PCM": 36.7}, {"member": "Si(GeH₃)F₂–H", "ωB97M-V": 37.4, "PBE0-D3(BJ)": 41.8, "r²SCAN-D4": 36.1, "LC-ωPBE-D3(BJ)": 41.8, "CCSD(T)": 45.1, "ωB97M-V in C-PCM": 41.6}, {"member": "Si(GeH₃)₂F–H", "ωB97M-V": 36.5, "PBE0-D3(BJ)": 35.0, "r²SCAN-D4": 28.8, "LC-ωPBE-D3(BJ)": 40.8, "ωB97M-V in C-PCM": 32.1}, {"member": "Si(GeH₃)₃–H", "ωB97M-V": 78.4, "PBE0-D3(BJ)": 78.2, "r²SCAN-D4": 75.0, "LC-ωPBE-D3(BJ)": 87.1, "ωB97M-V in C-PCM": 74.6}], "agreement": {"margin": 4.0, "all methods": {"on_each_member's_sign": {"agree": 4, "disagree": 0}, "on_each_pair's_order": {"agree": 4, "disagree": 1, "too_close_to_tell": 1}}, "PBE0-D3(BJ) against ωB97M-V": {"on_each_member's_sign": {"agree": 4, "disagree": 0}, "on_each_pair's_order": {"agree": 4, "disagree": 0, "too_close_to_tell": 2}, "mean_difference": 1.2, "mean_absolute_difference_as_percent_of_the_mean_size": 4.4, "mean_absolute_difference_in_changes_between_members_as_percent_of_their_mean_size": 14.3}, "r²SCAN-D4 against ωB97M-V": {"on_each_member's_sign": {"agree": 4, "disagree": 0}, "on_each_pair's_order": {"agree": 4, "disagree": 0, "too_close_to_tell": 2}, "mean_difference": -3.73, "mean_absolute_difference_as_percent_of_the_mean_size": 8.1, "mean_absolute_difference_in_changes_between_members_as_percent_of_their_mean_size": 14.4}, "LC-ωPBE-D3(BJ) against ωB97M-V": {"on_each_member's_sign": {"agree": 4, "disagree": 0}, "on_each_pair's_order": {"agree": 5, "disagree": 0, "too_close_to_tell": 1}, "mean_difference": 5.07, "mean_absolute_difference_as_percent_of_the_mean_size": 11.0, "mean_absolute_difference_in_changes_between_members_as_percent_of_their_mean_size": 12.5}, "ωB97M-V in C-PCM against ωB97M-V": {"on_each_member's_sign": {"agree": 4, "disagree": 0}, "on_each_pair's_order": {"agree": 4, "disagree": 1, "too_close_to_tell": 1}, "mean_difference": 0.125, "mean_absolute_difference_as_percent_of_the_mean_size": 9.2, "mean_absolute_difference_in_changes_between_members_as_percent_of_their_mean_size": 24.9}, "CCSD(T) against ωB97M-V": {"on_each_member's_sign": {"agree": 2, "disagree": 0}, "on_each_pair's_order": {"agree": 1, "disagree": 0}, "mean_difference": 8.2, "mean_absolute_difference_as_percent_of_the_mean_size": 23.6, "mean_absolute_difference_in_changes_between_members_as_percent_of_their_mean_size": 19.2}}}]}